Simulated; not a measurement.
{"formula": "SrAg4Bi2", "space_group": "R-3m", "property": "plasma frequency and Fermi velocity", "method": {"name": "r²SCAN", "program": "The DFT code and BoltzTraP2 26.3.1", "known_error": "In our tests on 28 metals, its plasma frequencies missed the measured ones by 13% in the median and were mostly too high, most of all in the magnets Fe and FeSn, at 1.7 and 2.6 times the measured."}, "notes": ["BoltzTraP2 interpolated the bands from 144 irreducible k-points. The sums over the Fermi surface are at 300 K, without spin–orbit coupling. The plasma frequency is Drude's, unscreened. All electrons are taken to have one mean free path λ, which isn't calculated. Correlations that make electrons heavier are left out."], "structure": {"cell": {"a": 4.836, "c": 25.594}, "sites": [["Sr", "3a", 0, 0, 0], ["Ag", "6c", 0, 0, 0.1425], ["Ag", "6c", 0, 0, 0.4417], ["Bi", "6c", 0, 0, 0.2568]], "relaxed_in": "r²SCAN", "starting_structure": "a guess, made by putting other elements into another crystal's structure, and relaxing or resizing it with learned potentials"}, "values": {"plasma_frequency_eV": 2.28, "rms_fermi_velocity_1e5_m_per_s": 5.86, "resistivity_times_mean_free_path_1e-16_ohm_m2": 58.5, "lowest_plasma_frequency_eV": 2.22, "highest_plasma_frequency_eV": 2.4, "resistivity_times_mean_free_path_along_best_axis_1e-16_ohm_m2": 55.1, "resistivity_times_mean_free_path_along_worst_axis_1e-16_ohm_m2": 60.3}, "ground_state": {"method": "r²SCAN", "program": "dft", "energy_above_hull_meV_per_atom": 61, "magnetic_order": "none"}, "notes_on_the_results": {"notes": ["The plasma frequency is 2.22 eV in the ab plane and 2.40 along c, with a root mean square of 2.28. On their own k-mesh, these sums have 0.14 states per eV and atom at the Fermi level.", "The resistivity times λ is 60.3 × 10⁻¹⁶ Ω m² in the ab plane and 55.1 along c, with a harmonic mean of 58.5."]}, "run_times": {"this_property": ["r²SCAN single point with band energies, 2 runs (7 atoms, 256 k-points): 18 s (bands at 58 k-points) and 25 s (bands at 144 k-points) on 4 vCPUs (AMD EPYC).", "r²SCAN single point with band energies (7 atoms, 256 k-points, bands at 320 k-points): 12 s on 16 vCPUs (AMD EPYC).", "BoltzTraP2, band interpolation and Boltzmann transport, 2 runs (7 atoms, 5 bands): 6 s (58 irreducible k-points) and 7 s (144 irreducible k-points) on 4 vCPUs (AMD EPYC).", "Together these used 6.9 vCPU-minutes."]}}